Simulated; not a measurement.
{"material": "P4/mmm MnIr(112) on Fm-3m UN₂(110)", "family": "metals on semiconductors and insulators", "design": {"substrate": "UN2", "film": "MnIr", "fit": 1}, "method": "One abrupt interface between two stoichiometric slabs in vacuum, at 0 K, with the film strained to the substrate. Indices are on the axes of each space group's standard setting. Each crystal was relaxed beforehand in r²SCAN+rVV10 in VASP. The learned potential PET-MAD ranked its faces and endings, and with D3 chose the arrangement, and but for magnetic metals and some other magnets set the film's thinning and inner displacements and each slab's far face, which DFT holds as they are. r²SCAN+rVV10 in our DFT code (PAW, 480 eV, dipole correction) relaxed up to 6 Å on each side of the interface, and the same atoms of each slab alone, for up to three pairs of endings. The values are those of the pair with the highest work of separation less the cost of its two cuts, which is the potential's less what the bare slabs gain in DFT. Band edges are those of the unstrained bulk crystals in HSE06, plus any spin–orbit shift from r²SCAN in VASP, lined up by the atoms' potentials in each slab's middle, and followed to the interface along any field there.", "check_against_measurements": {"summary": "The barriers were compared with published measurements on 249 pairs, whatever face was measured and with a pair's two barriers related by its measured gap, and were 0.45 eV off for electrons and 0.53 for holes (root mean square), with the largest misses on wide gaps. Their differences between two substrates under one metal beat predicting none, though for electrons only narrowly without the gaps of over 5 eV, but those between two metals on one substrate didn't: they were 0.44 eV off against 0.38, though 70% of those measured at 0.2 eV or more had the right sign. The works were compared with those of 62 pairs, mostly from liquid drops on ceramics or glass and then raised by 28% (the median by which the solid metals' calculated surface energies exceed their liquids' measured surface tensions), and were 0.76 J/m² too high on average, most of all on nitrides, SiC and diamond, and their differences were worse than predicting none (1.04 against 0.54 J/m²). The dipole is unchecked. Where two metals' barriers were calculated to differ by 0.65 eV or more, the measured difference was typically a third of that, so a ranking of metals is the calculation's, and may not hold in real contacts. The 25 electron barriers that were calculated at 0.6 eV or less, with 1.5 eV or more for holes, were 0.5 eV too low on average. About a fifth of the library was added after this comparison: most of its magnets, ordered alloys and semimetals, every crystal of over 24 atoms, and those with Pr, Nd or a noble gas. Eleven electron barriers with those metals, seven of them Cr's, were then 0.77 eV off, or 0.43 without Cr on BN, which was 2.2 eV too low. Three more were stopped unfinished.", "properties": {"electron barrier": {"bar": "missed, with an error in a change of substrate of 0.63 eV, against a bar of 0.40 and 1.31 for predicting no change", "least_change_taken_as_resolved": "0.65 eV"}, "hole barrier": {"bar": "missed, with an error in a change of substrate of 0.80 eV, against a bar of 0.40 and 1.71 for predicting no change", "least_change_taken_as_resolved": "0.8 eV"}}, "failed": {"a barrier's change between two metals on one substrate": "an error of 0.44 eV, against a bar of 0.40 and 0.38 for predicting no change", "work of separation": "an error in a change of 1.04 J/m², against a bar of 0.45 and 0.54 for predicting no change"}}, "known_limit": "Against measurements of liquid metals on crystals with a gap, this method's works of separation did worse than predicting no change. They are those of ideal, clean faces, and can be many times the measured ones, above all on diamond, SiC and nitrides.", "warnings": ["r²SCAN often makes a magnetic metal's moments too large, as it may MnIr's.", "Nothing tests how far the two crystals would react in time, or whether this interface could be grown. Other faces, endings or oxygen contents can give very different values."], "caution": "Some of these results are doubtful; see the notes after them.", "substrate": {"formula": "UN2", "space_group": "Fm-3m", "lattice_lengths_A": [5.252, 5.252, 5.252], "face": "(110)", "cells_in_the_ending": 1, "outer_planes_before_relaxing": "UN₂, UN₂ at 1.9 Å", "on_the_relaxed_bare_face": "each element's outermost atom lies at a depth of 0.0 Å for N and 0.1 Å for U", "hse06_gap_eV": 1.34, "r2scan_rvv10_gap_without_spin_orbit_coupling_eV": 0.86, "spin_orbit_coupling_included": true, "bare_ionisation_energy_eV": 4.61, "bare_electron_affinity_eV": 3.27}, "film": {"formula": "MnIr", "space_group": "P4/mmm", "lattice_lengths_A": [2.728, 2.728, 3.598], "face": "(112)", "cells_in_the_ending": 1, "outer_planes_before_relaxing": "MnIr, MnIr at 1.3 Å, MnIr at 2.6 Å", "on_the_relaxed_bare_face": "each element's outermost atom lies at a depth of 0.0 Å for Mn and 0.2 Å for Ir", "note": "The lattice lengths are the unstrained crystal's, and the bare levels the strained film's.", "bare_work_function_eV": 4.36}, "fit": "1 cell of MnIr(112) on 1 of UN₂(110), with [1-10] along [1-10], in 19.5 Å² and 54 atoms; the film is strained by −0.4% and −3.8% in the plane and +2.3% along its normal", "values": {"electron_barrier_eV": 0.23, "hole_barrier_eV": 1.11, "work_of_separation_J_per_m2": 3.26, "shortest_distance_across_A": 1.94, "interface_dipole_eV": 0.85}, "standard_errors": {"electron_barrier_eV": 0.2, "hole_barrier_eV": 0.2, "interface_dipole_eV": 0.2}, "definitions": {"electron_barrier_eV": "The substrate's conduction edge less the Fermi level.", "hole_barrier_eV": "The Fermi level less the substrate's valence edge.", "work_of_separation_J_per_m2": "The energy to part the interface into two relaxed slabs, with the film still strained.", "shortest_distance_across_A": "The shortest distance between an atom of the substrate and one of the film.", "interface_dipole_eV": "How far joining raises the film's levels against the substrate's, from where a common vacuum level puts them.", "standard_errors": "Rough allowances for tied endings, a field in a slab, charge in r²SCAN's bands or a semimetal's gap on the k-mesh. They aren't statistical, and leave out the method's own error."}, "search": ["the learned potential PET-MAD, with D3's dispersion, relaxed 32 placings, and has a work of separation of 4.67 J/m² for this one", "UN₂ ends, before relaxing and in one cell of its face, in UN₂, UN₂ at 1.9 Å", "MnIr ends, before relaxing and in one cell of its face, in MnIr, MnIr at 1.3 Å, MnIr at 2.6 Å", "MnIr's (112) is (101) on the fcc-like axes that are often used for it", "the potential has no spin, and was given V in place of Mn", "in the search, magnetic MnIr kept its bulk's structure throughout"], "other_endings": [], "bonding": "shortest distance across 1.94 Å (Mn–N, the film's atom first); contacts within 1.17 times their covalent radii and 0.7 Å of both atoms' shortest: Mn–N 10.3 per nm² at 1.94–1.96 Å, Ir–N 10.3 per nm² at 2.11–2.23 Å", "magnetism": ["bulk MnIr is antiferromagnetic, with 3.4 µB on Mn, which came lowest from 6 collinear starts in VASP's r²SCAN before it was relaxed, by 252 meV for each magnetic atom; longer and non-collinear orders weren't tried, and the real crystal's may differ", "in our DFT code's spheres, which differ from VASP's, its magnetic atoms nearest the interface have 3.1 µB on Mn, against 4.0 µB on Mn at the bare face; inside the slab they have 3.2 µB on Mn", "MnIr's cells are counted as magnetic ones, and its slab's moments needn't cancel", "with spins started as in the bulk, the joined cell has 4.6 µB, and its parts 4.1"], "moments_of_the_structures_atoms_bohr_magnetons": [0.0, -0.0, -0.0, 0.0, -0.0, -0.0, 0.0, -0.0, -0.0, 0.0, -0.0, -0.0, 0.0, -0.0, -0.0, 0.0, -0.0, -0.0, 0.01, -0.0, -0.0, 0.02, -0.01, -0.01, 0.07, -0.02, -0.02, 0.13, -0.04, -0.04, 0.67, -0.05, -0.05, 0.32, -0.06, -0.09, 3.95, 0.0, -3.46, 0.06, 3.33, -0.02, -3.32, 0.04, 3.23, -0.05, -3.33, -0.0, 3.11, -0.1, -3.43, 0.05, 3.07, -0.05], "structure": {"cell_A": [[3.714, 0.0, 0.0], [0.0, 5.252, 0.0], [0.0, 0.0, 46.08]], "symbols": "U N N U N N U N N U N N U N N U N N U N N U N N U N N U N N U N N U N N Mn Ir Mn Ir Mn Ir Mn Ir Mn Ir Mn Ir Mn Ir Mn Ir Mn Ir", "substrate_atoms": 36, "positions_from_the_learned_potential_A": [[1.87, 2.63, 6.74], [3.71, 3.87, 6.57], [0.01, 1.38, 6.57], [0.0, 0.0, 8.32], [1.86, 1.31, 8.42], [1.86, 3.95, 8.42], [1.86, 2.63, 10.28], [3.71, 3.94, 10.25], [0.0, 1.31, 10.24], [0.0, 0.0, 12.07], [1.86, 1.31, 12.07], [1.86, 3.94, 12.07], [1.86, 2.63, 13.92], [0.0, 3.94, 13.92], [0.0, 1.31, 13.92], [0.0, 0.0, 15.78], [1.86, 1.31, 15.78], [1.86, 3.94, 15.78], [1.86, 2.63, 17.64], [0.0, 3.94, 17.64], [0.0, 1.31, 17.64], [0.0, 0.0, 19.5], [1.86, 1.31, 19.5], [1.86, 3.94, 19.5], [1.86, 2.63, 21.35], [0.0, 3.94, 21.35], [0.0, 1.31, 21.35], [3.71, 0.0, 23.12], [1.85, 1.32, 23.22], [1.86, 3.94, 23.22], [1.86, 2.63, 25.02], [0.0, 3.92, 25.07], [3.71, 1.34, 25.06], [3.71, 0.01, 26.69], [1.85, 1.35, 27.18], [1.85, 3.9, 27.22], [1.86, 3.34, 39.51], [1.86, 0.72, 39.51], [3.71, 1.94, 38.17], [3.71, 4.56, 38.17], [1.86, 0.53, 36.82], [1.86, 3.16, 36.82], [3.71, 4.38, 35.48], [3.71, 1.75, 35.48], [1.86, 2.98, 34.13], [1.86, 0.35, 34.13], [3.71, 1.57, 32.78], [3.71, 4.2, 32.78], [1.86, 0.17, 31.44], [1.86, 2.79, 31.44], [3.71, 4.01, 30.09], [3.71, 1.39, 30.09], [1.86, 2.61, 28.75], [1.86, 5.24, 28.75]], "relaxed_positions_A": [[1.87, 2.63, 6.74], [3.71, 3.87, 6.57], [0.01, 1.38, 6.57], [0.0, 0.0, 8.32], [1.86, 1.31, 8.42], [1.86, 3.95, 8.42], [1.86, 2.63, 10.28], [3.71, 3.94, 10.25], [0.0, 1.31, 10.24], [0.0, 0.0, 12.07], [1.86, 1.31, 12.07], [1.86, 3.94, 12.07], [1.86, 2.63, 13.92], [0.0, 3.94, 13.92], [0.0, 1.31, 13.92], [0.0, 0.0, 15.78], [1.86, 1.31, 15.78], [1.86, 3.94, 15.78], [1.86, 2.63, 17.64], [0.0, 3.94, 17.64], [0.0, 1.31, 17.64], [0.0, 0.0, 19.5], [1.86, 1.31, 19.5], [1.86, 3.94, 19.5], [1.86, 2.63, 21.35], [0.0, 3.94, 21.35], [0.0, 1.31, 21.35], [3.71, 0.0, 23.19], [1.86, 1.3, 23.22], [1.86, 3.93, 23.22], [1.86, 2.64, 25.08], [-0.0, 3.95, 25.13], [3.71, 1.32, 25.11], [3.71, 0.02, 26.8], [1.86, 1.3, 27.14], [1.86, 3.97, 27.19], [1.86, 3.3, 39.56], [1.86, 0.68, 39.56], [3.71, 1.9, 38.21], [3.71, 4.53, 38.21], [1.86, 0.49, 36.87], [1.86, 3.12, 36.87], [3.71, 4.34, 35.52], [3.71, 1.72, 35.52], [1.86, 2.94, 34.17], [1.86, 0.31, 34.17], [3.71, 1.56, 32.84], [3.71, 4.18, 32.86], [1.86, 0.17, 31.5], [1.86, 2.78, 31.51], [3.71, 4.01, 30.22], [3.71, 1.4, 30.17], [1.86, 2.6, 28.59], [1.86, 5.2, 28.91]], "largest_force_eV_per_A": 0.033}, "notes_on_the_results": {"warnings": ["The Fermi level has reached r²SCAN's own conduction band, whose carriers hold it back, so the barriers are less sure. The edges are read just behind the relaxed atoms."]}, "run_times": ["structure search with the learned potential PET-MAD and D3 (54 atoms): 163 s on 16 vCPUs (AMD EPYC).", "r²SCAN+rVV10 potentials and edges of a bulk crystal in our DFT code (3 atoms): 7 s on 16 vCPUs (AMD EPYC).", "HSE06 band edges of a bulk crystal in our DFT code (3 atoms): 11 s on 16 vCPUs (AMD EPYC).", "r²SCAN+rVV10 relaxation of a slab in our DFT code, 2 runs (36 to 54 atoms): 714 to 3,755 s each on 16 vCPUs (Intel Xeon).", "r²SCAN+rVV10 single point of a slab in our DFT code, 2 runs (36 to 54 atoms): 522 to 4,478 s each on 16 vCPUs (Intel Xeon).", "r²SCAN+rVV10 relaxation of a slab in our DFT code (18 atoms): 108 s on 16 vCPUs (Intel Xeon).", "r²SCAN+rVV10 single point of a slab in our DFT code (18 atoms): 79 s on 16 vCPUs (Intel Xeon)."]}